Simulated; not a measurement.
{"formula": "Sr7Al4Ge9", "space_group": "Fmm2", "property": "orbital make-up of the electronic states", "method": {"name": "r²SCAN, with Löwdin's projections of the states", "program": "our DFT code", "known_error": "In our tests on 61 crystals, our DFT code and VASP agreed within 0.05 eV on a centre and 1 point on a share nine times in ten, but another choice of orbitals often changes a share by 10 to 60% of itself, and typically moves a centre by 0.1 eV, or by 0.3 for an early metal's d and 0.7 for a metal's p."}, "notes": ["Our DFT code projects the states on free atoms' orbitals, made orthogonal by Löwdin's method, and our own script averages over energy, so counts and shares are approximate.", "A shell's centre is the mean energy of the middle 80% of its filled states, over all its element's atoms, and its marks are the means around their 10% and 90% points. Its count includes its share of the bonds, so a formally empty shell has one too.", "Energies are from the Fermi level, and states are counted down to −17 eV. A shell may have gaps between its marks, so its centre is a mean and needn't be a level. Weight in a distant band can pull a mark far out, and the centre too.", "Densities of states are of both spins, and are converged to about 5%, except beside narrow peaks and in dips. Those at the Fermi level are averaged over about 0.1 eV, so beside a steep edge they take in its tail.", "The rest of the states lies in shells that aren't named, such as most elements' outer s, or in no orbital, as between the atoms. Most metals' empty p shells aren't projected on, so their neighbours' counts and shares take in part of that weight.", "The empty d shell of Sr is projected on for the shares, and not for the counts.", "The d shell of Sr is wide enough to take in part of the neighbours' states, so its weight at the Fermi level can be too high."], "values": {"filled_shells": {"Al 3p": {"electrons_per_atom": 2.3, "centre_eV": -3.79, "lower_mark_eV": -9.6, "upper_mark_eV": -1.1}, "Ge 4s": {"electrons_per_atom": 1.5, "centre_eV": -8.56, "lower_mark_eV": -10.9, "upper_mark_eV": -4.0}, "Ge 4p": {"electrons_per_atom": 3.4, "centre_eV": -2.65, "lower_mark_eV": -6.0, "upper_mark_eV": -1.0}}, "states_at_the_fermi_level_per_eV_per_atom": 0.37, "mean_states_per_eV_per_atom_in_ranges_from_the_fermi_level": {"−1.5 to 0 eV": 0.32, "−0.3 to 0 eV": 0.29, "0 to 0.3 eV": 0.31, "0 to 1.5 eV": 0.38}, "shares_at_the_fermi_level_percent": {"Sr 4d": 41, "Ge 4p": 32, "Al 3p": 12, "Ge 4s": 6, "the rest": 9}, "states_at_the_fermi_level_per_eV_per_atom_of_its_element": {"Sr 4d": 0.43, "Al 3p": 0.22, "Ge 4s": 0.051, "Ge 4p": 0.26}}, "structure": {"cell": {"a": 9.799, "b": 25.198, "c": 8.459}, "sites": [["Sr", "4a", 0, 0, 0], ["Sr", "8b", 0.25, 0.25, 0.0762], ["Sr", "16e", 0.2212, 0.1029, 0.3329], ["Al", "8c", 0, 0.0608, 0.6327], ["Al", "8c", 0, 0.1994, 0.8331], ["Ge", "4a", 0, 0, 0.385], ["Ge", "8c", 0, 0.14, 0.062], ["Ge", "8c", 0, 0.1561, 0.5788], ["Ge", "8c", 0, 0.2029, 0.3139], ["Ge", "8d", 0.2013, 0, 0.6103]], "relaxed_in": "r²SCAN", "starting_structure": "a guess, made by putting other elements into another crystal's structure, and relaxing or resizing it with learned potentials"}, "ground_state": {"method": "r²SCAN", "program": "our DFT code", "energy_above_hull_meV_per_atom": 38, "magnetic_order": "none"}, "notes_on_the_results": {"notes": ["Within 1.5 eV of the Fermi level the density of states, per eV and atom and averaged over about 0.1 eV, is highest (0.72) at the lower end of that range. Within 1.5 eV of the Fermi level it is lowest (0.16) at −0.45 eV."]}, "run_times": {"this_property": ["Our DFT code, r²SCAN single point with density of states, 2 runs (20 atoms, 6×6×6 k-mesh, 11×11×11 k-mesh for the density of states): 3.0 to 6.6 min each on 16 vCPUs.", "Of these, the runs added for the analysis of the shells (methods run: r²SCAN) used 47 vCPU-minutes.", "Of these, the runs added for the analysis of the Fermi level (methods run: r²SCAN) used 1.8 vCPU-hours.", "A calculation may also rest on runs that weren't added for it."]}}